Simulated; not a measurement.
{"what": "One Ar atom of 15 eV hits a rearranged form of bare β-Si₃N₄(0001), along the normal, as an ion from a plasma would", "aimed_at": "point 1 of an evenly scattered sequence", "series": "Other records change one of the energy, the projectile, the angle, the aim and the surface.", "method": "Born–Oppenheimer dynamics on r²SCAN forces from plane-wave PAW DFT in VASP, at a cutoff of 400 eV, with the PAW files Si_GW, N_GW_new, H_GW and Ar_GW, the Γ point, Gaussian smearing of 0.08 eV and no dipole correction. Our script moved the atoms by velocity Verlet, with a varying time step. The slab was relaxed in r²SCAN, to forces of 0.02 eV/Å, and starts at rest, with no thermal or zero-point motion. The Ar arrives as a neutral atom with 15 eV far from the surface, and stands for an ion that has been neutralised on its way in. The atoms at the slab's back are on weak springs, with friction and a mass of at least 16 daltons, so that they take up the shock as a deep solid would. Atoms over 4.9 Å to the side of the first contact have a weaker friction, which takes up what would have spread sideways, unless the projectile has touched them or they're off their sites. Spin-polarised states are tried as atoms come loose. They're also tried every 70 steps while a bond is broken. If a trial's state is lower, and the atom or group that gains the moment is loose, that gets the difference back as motion, having been pulled back by too high a state. Otherwise the difference is lost. Whatever comes clear of the slab is taken out of the cell, and its energy is corrected for the rest of its way by calculating it and the slab apart. The run ends 60 fs after the last atom had 1 eV or was on its way out, or at a limit of time or steps. It goes on for up to 510 fs after the hardest collision while a halogen, or a projectile heavier than He, is driven in and most of the energy is potential, since it may then rebound. If a bond has changed, an atom other than H is over 2 Å from its place, or the slab has gained or lost an atom, it's then relaxed with its back held, which is a sudden quench.", "surface": "The slab was cut from the bulk crystal, with five atomic planes. Its lowest layers are held at the bulk's places, and their cut bonds are capped with H. Its top was annealed with the learned potential PET-MAD-S 1.6, and r²SCAN+rVV10 then chose among several forms. This is the cleaved face, whose threefold Si and twofold N atoms have states in the gap. The crystal's own narrow channels run straight through the slab, to its held back. All that, and any count in its name, describes the surface as it was first made. A further search with nothing added, on learned potentials and then in DFT, found a rearranged form, which is the start here. Its energy against the first, in eV a cell, is -1.51 in r²SCAN+rVV10, -1.93 in RPBE and -1.71 in rev-vdW-DF2. Back bonds broken: 3 Si–N. New ones: 9 Si–N. Pairs of tetrahedra that share an edge, which may be unusually reactive: 9, against 0 at first. A real surface needn't have this form. The cell is Si₄₅N₆₀H₁₈, over 150 Å², and 7.5 Å thick. Here only 60 atoms count as its back, and the rest are free.", "known_errors": "This is one trajectory, and no yield or mean. The first collision changes smoothly with the aim and the energy, but what leaves and what damage stays can change wholly with a shift of a few tenths of an Å, as a real surface's vibrations would bring. The surface is undamaged, where one under a plasma is soon disordered. The electrons stay in their ground state, so an ion's neutralisation energy and any heating of the electrons are left out. Along the part of its path that lies no more than 1 Å outside the slab, Lindhard and Scharff's formula puts the projectile's loss to them at 0.9 eV (6% of its energy), which is only a rough guide for so slow an atom, and ignores the slab's gap, which should lessen it. The usual cells' sizes and frictions were tested with the learned potential NEP89 and a ZBL repulsion, on 780 impacts of Ar at 25 to 75 eV on 13 surfaces, against cells of about 800 to 1,500 atoms, which for the amorphous ones were wider but no deeper. The projectile's fate was the same in 97%, and the energy that it kept differed by a mean 0.4% of the impact's. Where either cell lost an atom off its top, both lost as many in about 70%. The counts of broken bonds differed by 28% of their mean. This sort of impact hasn't been checked against measurements.", "depths": "Depths count down from the host's top, which is the highest atom of its own elements in the slab at rest, outside any loose molecule, and are negative above that. Bonds are judged by distance.", "first_atoms_near_the_line_of_flight_in_r²SCAN": [{"atom": "N", "depth_Å": 0.78, "off_the_line_by_Å": 1.78, "bonded_to": "3 Si", "its_shortest_bond_Å": 1.73, "Bader_charge_e": -2.25}, {"atom": "Si", "depth_Å": 1.86, "off_the_line_by_Å": 0.46, "bonded_to": "4 N", "its_shortest_bond_Å": 1.73, "Bader_charge_e": 3.04}, {"atom": "N", "depth_Å": 1.71, "off_the_line_by_Å": 1.51, "bonded_to": "3 Si", "its_shortest_bond_Å": 1.77, "Bader_charge_e": -2.27}, {"atom": "N", "depth_Å": 1.88, "off_the_line_by_Å": 1.54, "bonded_to": "3 Si", "its_shortest_bond_Å": 1.77, "Bader_charge_e": -2.28}], "outcome_in_r²SCAN": "The Ar is reflected, and keeps 4.18 eV (27.8% of its energy). Nothing else leaves within 203 fs. No bond is left broken or new.", "the_trajectory_in_r²SCAN": {"fs": 203, "steps": 81, "the_projectile's_greatest_depth_Å": 0.53, "its_closest_approaches_Å": {"N": 2.09, "Si": 1.74}, "what_came_clear": [{"what": "Ar", "through": "the top", "clear_after_fs": 144, "kinetic_energy_far_away_eV": 4.18, "degrees_from_the_normal": 13, "turned_by_degrees": 167, "cost_of_the_rest_of_its_way_when_taken_out_eV": 0.01}], "greatest_kinetic_energy_of_one_of_the_slab's_atoms_eV": {"Si": {"in_the_trajectory": 1.73, "from_a_head-on_collision_of_two_free_atoms": 14.54}, "N": {"in_the_trajectory": 1.08, "from_a_head-on_collision_of_two_free_atoms": 11.53}}, "where_the_energy_is_at_the_end_eV": {"the_motion_of_all_that_left": 4.18, "the_motion_of_all_that_stayed": 2.74, "potential_energy": 2.24, "taken_up_by_friction": 5.97, "lost_by_the_total's_error": -0.14}, "some_steps": {"columns": ["fs", "the projectile's depth, Å", "its kinetic energy, eV", "its nearest atom, Å", "the slab's kinetic energy, eV", "the potential energy, eV"], "rows": [[1.3, -2.14, 15.03, "N 3.42", 0.0, -0.03], [8.9, -1.49, 14.89, "N 2.88", 0.0, 0.1], [16.7, -0.84, 14.01, "N 2.44", 0.04, 0.94], [24.9, -0.2, 10.92, "Si 2.14", 0.42, 3.66], [35.3, 0.39, 3.26, "Si 1.74", 2.47, 9.31], [37.8, 0.46, 2.04, "Si 1.77", 3.37, 9.62], [59.9, 0.28, 2.6, "N 2.57", 2.91, 9.23], [76.7, -0.26, 3.31, "N 2.54", 3.09, 7.52], [93.6, -0.91, 3.83, "N 2.74", 3.9, 5.59], [107.6, -1.51, 4.09, "N 3.04", 5.06, 3.67], [121.6, -2.12, 4.17, "N 3.27", 4.75, 3.3], [135.7, -2.73, 4.19, "N 3.56", 3.9, 3.48], [177.8, null, null, null, 3.07, 2.79]]}}, "the_hardest_collision": {"about": "The step with the greatest force on the projectile, before anything had left. Its potential energy counts from the slab at rest and the projectile far away, and is a single point in each method on r²SCAN's structures.", "fs": 35.3, "depth_Å": 0.39, "nearest_atom": "Si", "distance_Å": 1.74, "r²SCAN_force_eV_per_Å": 21.1, "the_projectile's_kinetic_energy_eV": 3.26, "potential_energy_eV": {"r²SCAN": 9.31, "r²SCAN+rVV10": 9.12, "PBEsol": 8.76, "RPBE": 10.0}, "the_methods'_spread": "1.24 eV, which is 8% of the impact's energy"}, "starting_structure": {"about": "36 atoms at and beneath the first contact, relaxed in r²SCAN. All places are in Cartesian Å, with x and y from the aim, and z from the host's top. The line of flight crosses x = y = 0 at z = 1.99.", "cell": [[-6.579, 11.395, 0.0], [-13.158, 0.0, 0.0], [0.0, 0.0, 21.5]], "r²SCAN_gap_on_these_k-points_eV": 3.24, "atoms": ["N -2.62 2.99 0.00", "N 3.95 -0.81 0.00", "N 0.45 -3.38 -0.46", "N 0.45 4.22 -0.46", "N 2.87 1.80 -0.53", "N -3.71 -2.00 -0.53", "Si -1.06 3.11 -0.61", "Si 2.79 0.11 -0.66", "N 0.05 1.78 -0.78", "Si 1.53 2.92 -0.90", "N -1.05 -1.08 -1.71", "Si -0.14 0.44 -1.86", "N 1.54 -0.16 -1.88", "Si -2.77 -1.41 -1.93", "Si 3.81 2.39 -1.93", "Si -0.09 -2.56 -1.94", "N -3.85 -0.08 -1.99", "N 2.73 3.72 -1.99", "N -1.28 -3.78 -2.19", "N -1.28 3.81 -2.19", "N -0.73 1.16 -3.36", "Si 2.56 -2.91 -3.39", "Si -4.02 0.89 -3.39", "N 0.87 -2.59 -3.40", "N 3.31 1.48 -3.40", "N -3.27 -2.32 -3.40", "N 3.35 -1.38 -3.42", "N -3.23 2.42 -3.42", "Si 2.35 0.03 -3.44", "Si -1.55 2.71 -3.44", "Si -0.40 0.30 -4.86", "N 1.32 0.12 -4.86", "N -1.08 -1.29 -4.86", "Si -0.04 -2.67 -4.86", "Si -2.79 -1.50 -4.86", "N -3.49 0.09 -4.86"]}, "run_times": ["r²SCAN relaxation in VASP (123 atoms): 603 s on 32 vCPUs (Intel Xeon).", "single points of a free atom or molecule in VASP, in several spin states (r²SCAN) (1 atoms): 32 s on 16 vCPUs (AMD EPYC).", "a leg of a r²SCAN trajectory in VASP (124 atoms): 3,764 s on 32 vCPUs (AMD EPYC).", "single points in VASP (r²SCAN, r²SCAN+rVV10, PBEsol, RPBE), 2 runs (123 to 124 atoms): 219 to 284 s each on 32 vCPUs (AMD EPYC).", "single points of a free atom or molecule in VASP, in several spin states (r²SCAN, r²SCAN+rVV10, PBEsol, RPBE) (1 atoms): 54 s on 16 vCPUs (AMD EPYC).", "r²SCAN single point in VASP, with Bader's charges by critic2 (123 atoms): 191 s on 32 vCPUs (Intel Xeon)."]}